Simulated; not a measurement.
{"property": "local vibrational modes of a defect", "host": "Hf₀.₅Zr₀.₅O₂ in hafnia's polar orthorhombic form, with Hf and Zr in alternate (001) planes", "formula": "HfZrO4", "defect": "N on a site of O paired with Si on a site of Hf", "symbol": "N_O–Si_Hf", "charge": "+2", "space_group_of_the_host": "Pc", "series": ["Local modes of N on a site of O paired with another defect, in Hf₀.₅Zr₀.₅O₂ in hafnia's polar orthorhombic form, with Hf and Zr in alternate (001) planes", "Local modes of N_O–Si_Hf in Hf₀.₅Zr₀.₅O₂ in hafnia's polar orthorhombic form, with Hf and Zr in alternate (001) planes, by charge", "Local modes of N_O–Si_Hf(+2) across hosts"], "method": "Every value is calculated by DFT, and not measured, in the plane-wave PAW program VASP 6.6.1, and is in the meta-GGA r²SCAN unless it's under another method's name. The cell has 96 sites, on the lattice of r²SCAN in our DFT code, with one mean-value k-point, a cutoff of 500 eV and the PAW files Hf_sv_GW, N_GW_new, O_GW_new, Si and Zr_sv_GW. Its charge has a uniform background, and its forces no correction for that. Each run began with a rough one in PBEsol, from neutral atoms, whose mismatch in charge can set off a BRMIX warning there. The form and spin that it starts from were the lowest at this charge in HSE06, in a search of many sites, shapes and spins in our DFT code, on an earlier build, in which this charge is stable for some Fermi levels. That leaves out states whose carrier spreads into the host's bands. Such a search misses a lower form in about 4% of cases. r²SCAN relaxed that start, and moved each light atom (N#2 and Si#1) by ±0.02 Å along three axes. The other force constants began as the perfect supercell's in r²SCAN, with guessed springs for new bonds. Those that a local mode needs were then calculated, by further moves along it, until at least 95% of it lay along calculated moves. That analysis is by our own code. To compare methods, the screened hybrid HSE06 and the GGAs PBEsol and RPBE were each set to relax the defect in that cell, and to move it there along the highest of those modes, up to three (only the highest of a degenerate set), allowing for a small change in their shape. All keep that one lattice. Each method's own would change its values. There is no dispersion term, spin–orbit coupling, temperature or zero-point expansion of the lattice.", "lab_check": "For modes of heavier atoms, r²SCAN passed a check against 45 measured lines in semiconductors, with none in an oxide. It found no mode for one. Its harmonic values of the rest were 2.0% off on average and 9% at worst, and its changes between defects in one host were 8% off, with the right sign in 269 of the 270 that were over 3%. HSE06 was about 2% off, and PBEsol and RPBE 3 to 4% too low. Over both H and heavier atoms, 45 isotope shifts were 4.6% off. Most of the measured lines were read in abstracts, reviews and tables, and no mode in a gap of the host's bands was among them.", "known_error": "In 95 defects in oxides, nitrides and other crystals with wide gaps, a cell of about twice this size changed local modes by 0.5% on average and 2.6% at most, but for one that relaxed otherwise. A 2×2×2 k-mesh changed those of about 120 defects by 0.2% on average and 3% at most. Harder PAW files at 950 eV changed 115 defects' modes by 0.5% on average and 7% at most. Moving every atom changed three defects' by at most 0.2%. A mode near a band's edge can count as local in one cell and not in another, and one can be missed if it's weakly localised, above all in a gap, or if it lies mostly on a displaced neighbour. Under 1,000 cm⁻¹ HSE06's values, which come from its forces, are now and then rough. ", "definitions": "A local mode here lies outside the perfect crystal's phonon bands (over 1% above their top, or in a gap and 2.5% clear of them), and has at least 30% of its kinetic energy on the light atoms and their neighbours. The defect's other atoms may have modes of their own, which are given apart, and only where they were calculated and lie over 2% above the bands. The point group is that of the atoms within about 3 Å of the defect, to 0.05 Å. Modes that it makes degenerate are given as one, at their mean, since the cell's shape and its k-points can split them, and can lower the point group too. Wavenumbers are harmonic unless they're called anharmonic, and are for each element's commonest isotope. Whether a mode shows in infrared absorption or Raman scattering isn't calculated. A light atom's force constants and own wavenumbers are with every other atom held, along its three principal axes, and aren't lines of a spectrum. Its quartiles are those of the wavenumbers among which its kinetic energy along that axis is shared once all atoms move. Inside the host's bands these are rough, since they rest mostly on the perfect crystal's force constants, and are no sharp lines. A small v is a vacancy.", "notes": ["In the search this charge was stable over less than 0.15 eV of Fermi levels in HSE06, so it may not occur in equilibrium."], "structure_in_r²SCAN": {"shape": "One Si lies 0.65 Å from a 7-fold site of Hf, with 3 O at 1.64 to 1.66 Å and 1 N at 1.80 Å. One N lies between the sites, with 1 O at 1.37 Å, 1 Si at 1.80 Å and 1 Zr at 2.38 Å. A 4-fold site of O is empty, 2.78 Å from the Si and 1.30 Å from the N. Those two atoms are 1.80 Å apart.", "point_group": "C1", "atoms_Å": {"Si#1": "0.000 0.000 0.000", "N#2": "1.270 0.530 -1.159", "O#3": "2.125 -0.542 -1.173", "O#4": "-0.574 -1.219 -0.933", "O#5": "0.826 -0.637 1.283", "O#6": "-0.949 1.168 0.691", "Zr#7": "2.714 0.354 -3.041"}, "largest_force_left_eV/Å": 0.007}, "electrons_in_r²SCAN": {"net_spin_μB": 1, "moments_in_the_atoms'_spheres_μB": {"N#2": 0.54, "O#3": 0.17}, "least_gap_within_one_spin_at_the_k_point_eV": 2.87, "energies_of_other_net_spins_above_it_unrelaxed_eV": {"3 μB": 4.64}}, "top_of_the_host's_phonon_bands_in_r²SCAN": "784 cm⁻¹, from the force constants of a perfect cell of 144 sites. Those lack the long-range field of the longest longitudinal optical waves, which may lie higher, or in a gap. Without that field a gap among the optical bands can also close, and a mode in it then isn't listed.", "local_modes": [{"r²SCAN_wavenumber_cm⁻¹": 1063, "degeneracy": 1, "lies": "36% above the host's phonon bands", "motion": "It mainly stretches O#3–N#2.", "shares_of_its_kinetic_energy": {"O#3": 0.51, "N#2": 0.47}, "moves_for_a_longest_of_1": {"Si#1": "0.02 0.07 -0.04", "N#2": "-0.71 0.70 0.10", "O#3": "0.60 -0.76 0.03"}, "changes_of_bonds_with_those_moves": {"N#2–O#3": 1.96, "Si#1–N#2": -0.42, "N#2–Zr#7": 0.57}, "isotopes_in_r²SCAN": [{"change": "¹⁵N in place of ¹⁴N at N#2", "wavenumber_cm⁻¹": 1046, "shift_cm⁻¹": -16.8}, {"change": "¹⁸O in place of ¹⁶O at O#3", "wavenumber_cm⁻¹": 1032, "shift_cm⁻¹": -30.4}], "by_method_cm⁻¹": {"r²SCAN": 1063, "HSE06": 1155, "PBEsol": 1077, "RPBE": 1035}, "methods'_range_as_%_of_their_mean": 11.1}, {"r²SCAN_wavenumber_cm⁻¹": 919, "degeneracy": 1, "lies": "17% above the host's phonon bands", "shares_of_its_kinetic_energy": {"Si#1": 0.39, "O#4": 0.36, "O#6": 0.15}, "moves_for_a_longest_of_1": {"Si#1": "-0.03 0.56 0.55", "N#2": "0.18 0.08 -0.13", "O#4": "-0.43 -0.74 -0.51", "O#5": "-0.10 0.05 -0.13", "O#6": "0.37 -0.47 -0.26"}, "changes_of_bonds_with_those_moves": {"Si#1–N#2": 0.45, "N#2–Zr#7": -0.21, "Si#1–O#4": 1.71, "Si#1–O#5": -0.37, "Si#1–O#6": -1.3}, "isotopes_in_r²SCAN": [{"change": "³⁰Si in place of ²⁸Si at Si#1", "wavenumber_cm⁻¹": 907, "shift_cm⁻¹": -11.9}, {"change": "¹⁸O in place of ¹⁶O at O#4", "wavenumber_cm⁻¹": 903, "shift_cm⁻¹": -15.6}], "by_method_cm⁻¹": {"r²SCAN": 919, "HSE06": 927, "PBEsol": 882, "RPBE": 894}, "methods'_range_as_%_of_their_mean": 5.0}, {"r²SCAN_wavenumber_cm⁻¹": 853, "degeneracy": 1, "lies": "9% above the host's phonon bands", "motion": "It mainly stretches O#5–Si#1.", "shares_of_its_kinetic_energy": {"O#5": 0.47, "Si#1": 0.34, "O#6": 0.09}, "moves_for_a_longest_of_1": {"Si#1": "-0.46 0.30 -0.33", "N#2": "0.07 -0.02 -0.06", "O#4": "0.10 0.11 0.09", "O#5": "0.50 -0.44 0.75", "O#6": "0.28 -0.31 -0.16"}, "changes_of_bonds_with_those_moves": {"Si#1–N#2": 0.11, "Si#1–O#4": -0.3, "Si#1–O#5": 1.6, "Si#1–O#6": -0.79}, "isotopes_in_r²SCAN": [{"change": "³⁰Si in place of ²⁸Si at Si#1", "wavenumber_cm⁻¹": 844, "shift_cm⁻¹": -9.4}, {"change": "¹⁸O in place of ¹⁶O at O#5", "wavenumber_cm⁻¹": 841, "shift_cm⁻¹": -12.2}], "by_method_cm⁻¹": {"r²SCAN": 853, "HSE06": 868, "PBEsol": 819, "RPBE": 817}, "methods'_range_as_%_of_their_mean": 6.0}, {"r²SCAN_wavenumber_cm⁻¹": 831, "degeneracy": 1, "lies": "6% above the host's phonon bands", "shares_of_its_kinetic_energy": {"O#6": 0.29, "O#4": 0.28, "O#5": 0.17, "Si#1": 0.15, "N#2": 0.03}, "moves_for_a_longest_of_1": {"Si#1": "0.42 0.17 -0.31", "N#2": "-0.17 -0.20 0.24", "O#3": "-0.04 0.10 -0.05", "O#4": "-0.50 -0.72 -0.45", "O#5": "0.33 -0.38 0.59", "O#6": "-0.63 0.68 0.38"}, "changes_of_bonds_with_those_moves": {"N#2–O#3": -0.15, "Si#1–N#2": -0.88, "N#2–Zr#7": 0.25, "Si#1–O#4": 1.06, "Si#1–O#5": 0.86, "Si#1–O#6": 1.25}, "isotopes_in_r²SCAN": [{"change": "¹⁵N in place of ¹⁴N at N#2", "wavenumber_cm⁻¹": 831, "shift_cm⁻¹": -0.7}, {"change": "³⁰Si in place of ²⁸Si at Si#1", "wavenumber_cm⁻¹": 827, "shift_cm⁻¹": -4.0}]}], "light_atoms_in_r²SCAN": [{"atom": "N#2", "neighbours_Å": {"O#3": 1.371, "Si#1": 1.8, "Zr#7": 2.378}, "principal_axes": [{"axis": "-0.82 0.49 0.30", "force_constant_eV/Å²": 31.6, "own_wavenumber_cm⁻¹": 783, "quartiles_cm⁻¹": [300, 780, 1060]}, {"axis": "-0.23 -0.77 0.60", "force_constant_eV/Å²": 23.0, "own_wavenumber_cm⁻¹": 668, "quartiles_cm⁻¹": [340, 760, 780]}, {"axis": "0.52 0.42 0.74", "force_constant_eV/Å²": 6.68, "own_wavenumber_cm⁻¹": 360, "quartiles_cm⁻¹": [280, 340, 400]}]}, {"atom": "Si#1", "neighbours_Å": {"O#4": 1.639, "O#5": 1.653, "O#6": 1.656, "N#2": 1.8}, "principal_axes": [{"axis": "-0.21 0.71 0.67", "force_constant_eV/Å²": 45.4, "own_wavenumber_cm⁻¹": 665, "quartiles_cm⁻¹": [370, 540, 920]}, {"axis": "-0.72 0.35 -0.60", "force_constant_eV/Å²": 35.1, "own_wavenumber_cm⁻¹": 584, "quartiles_cm⁻¹": [280, 450, 850]}, {"axis": "0.67 0.60 -0.44", "force_constant_eV/Å²": 28.2, "own_wavenumber_cm⁻¹": 524, "quartiles_cm⁻¹": [260, 400, 760]}]}], "bonds_by_method_Å": {"N#2–O#3": {"r²SCAN": 1.371, "HSE06": 1.349, "PBEsol": 1.363, "RPBE": 1.379}, "mean from Si#1 to O#4, O#5 and O#6": {"r²SCAN": 1.649, "HSE06": 1.647, "PBEsol": 1.665, "RPBE": 1.664}}, "host_crystal": {"primitive_cell_Å": ["0.0000 5.0511 0.0000", "-0.0077 0.0000 5.0781", "5.2654 0.0000 -0.0080"], "supercell_matrices": {"96 sites": [[0, 0, 2], [1, 2, 0], [-2, 0, 1]]}}, "run_times": ["r²SCAN relaxation, force constants and local modes, in VASP, in the small cell (96 atoms): 6,502 s on 32 vCPUs (Intel Xeon).", "HSE06 relaxation and displacements, in VASP, in the small cell (96 atoms): 17,883 s on 32 vCPUs (Intel Xeon).", "PBEsol relaxation and displacements, in VASP, in the small cell (96 atoms): 2,756 s on 16 vCPUs (Intel Xeon).", "RPBE relaxation and displacements, in VASP, in the small cell (96 atoms): 5,141 s on 16 vCPUs (Intel Xeon).", "r²SCAN single point at another spin, in VASP, in the small cell (96 atoms): 519 s on 16 vCPUs (AMD EPYC)."]}